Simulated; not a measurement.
{"material": "Pca2₁ ZrO₂(100) on R-3m Ge₄As₂Te₇(0001)", "family": "junctions of semiconductors and insulators", "design": {"substrate": "Ge4As2Te7", "film": "ZrO2 Pca2_1", "fit": 1}, "method": "One abrupt interface between two stoichiometric slabs in vacuum, at 0 K, with the film strained to the substrate. Indices are on the axes of each space group's standard setting. Each crystal was relaxed beforehand in r²SCAN+rVV10 in VASP. The learned potential PET-MAD ranked its faces and endings, and with D3 chose the arrangement, and but for magnetic metals and some other magnets set the film's thinning and inner displacements and each slab's far face, which DFT holds as they are. r²SCAN+rVV10 in our DFT code (PAW, 480 eV, dipole correction) relaxed up to 6 Å on each side of the interface, and the same atoms of each slab alone, for up to three pairs of endings. The values are those of the pair with the highest work of separation less the cost of its two cuts, which is the potential's less what the bare slabs gain in DFT. Band edges are those of the unstrained bulk crystals in HSE06, plus any spin–orbit shift, lined up by the atoms' potentials in each slab's middle, and followed to the interface along any field there. The spin–orbit shifts of Ge₄As₂Te₇ are HSE06's own, on that build. They're how far the whole zone's edges move, against the mean potential, when the coupling is turned on. The spin–orbit shifts of ZrO₂ are from r²SCAN in VASP.", "check_against_measurements": {"summary": "The valence offsets were compared with published measurements on 103 pairs, whatever face was measured, and the conduction offsets on 40, many of them derived from measured gaps. They were 0.91 and 0.93 eV off (root mean square). Half of the valence offsets were within 0.38 eV, but 19 missed by over 1 eV, and the worst by 3.9 eV. Sorted afterwards, those with a face that is said to be made neutral by a partly filled plane, or with a warning of a field, did no better than predicting no change, and those with a gap of over 6 eV were about 1.2 eV off. The work and the dipole are unchecked. About a fifth of the library was added after this comparison: most of its magnets, ordered alloys and semimetals, every crystal of over 24 atoms, and those with Pr, Nd or a noble gas.", "properties": {"valence offset": {"bar": "missed, with a mean error in a change of 0.92 eV, against a bar of 0.35 and 1.76 for predicting no change", "least_change_taken_as_resolved": "0.95 eV"}, "conduction offset": {"bar": "missed, with a mean error in a change of 0.70 eV, against a bar of 0.35 and 1.42 for predicting no change", "least_change_taken_as_resolved": "0.95 eV"}}}, "known_limit": "Our DFT code often warns that a k-mesh, which is shifted off Γ, lacks the crystal's symmetry. For 107 bulk crystals with that warning, the HSE06 gaps were within 0.1 eV of VASP's. Its effect on the slabs is untested.", "warnings": ["Nothing tests how far the two crystals would react in time, or whether this interface could be grown. Other faces, endings or oxygen contents can give very different values."], "caution": "Some of these results are doubtful; see the notes after them.", "substrate": {"formula": "Ge4As2Te7", "space_group": "R-3m", "lattice_lengths_A": [4.142, 4.142, 70.963], "face": "(0001)", "cells_in_the_ending": 1, "outer_planes_before_relaxing": "Te, As at 1.5 Å", "on_the_relaxed_bare_face": "each element's outermost atom lies at a depth of 0.0 Å for Te, 1.5 Å for As and 5.0 Å for Ge", "hse06_gap_eV": 0.12, "r2scan_rvv10_gap_without_spin_orbit_coupling_eV": 0.11, "spin_orbit_coupling_included": true, "bare_ionisation_energy_eV": 4.47, "bare_electron_affinity_eV": 4.35}, "film": {"formula": "ZrO2", "space_group": "Pca2_1", "lattice_lengths_A": [5.272, 5.064, 5.085], "face": "(100)", "cells_in_the_ending": 1, "outer_planes_before_relaxing": "O, O at 0.5 Å, Zr at 1.1 Å, Zr at 1.4 Å (the cut goes through a plane of O₂, and leaves it partly filled, with O)", "on_the_relaxed_bare_face": "each element's outermost atom lies at a depth of 0.0 Å for O and 0.9 Å for Zr", "note": "The lattice lengths are the unstrained crystal's, and the bare levels the strained film's.", "hse06_gap_eV": 5.5, "r2scan_rvv10_gap_without_spin_orbit_coupling_eV": 4.39, "spin_orbit_coupling_included": true, "bare_ionisation_energy_eV": 8.07, "bare_electron_affinity_eV": 2.57}, "fit": "3 cells of ZrO₂(100) on 5 of Ge₄As₂Te₇(0001), with [011] along [10-10], in 74.3 Å² and 191 atoms; the film is strained by +0.0% and −3.8% in the plane and +1.6% along its normal", "values": {"valence_offset_eV": -3.31, "conduction_offset_eV": 2.07, "work_of_separation_J_per_m2": 0.18, "shortest_distance_across_A": 3.07, "interface_dipole_eV": 0.28, "alignment": "straddling (type I), with the lower conduction edge in Ge₄As₂Te₇ and the higher valence edge in Ge₄As₂Te₇"}, "standard_errors": {}, "definitions": {"valence_offset_eV": "The film's valence edge less the substrate's.", "conduction_offset_eV": "The film's conduction edge less the substrate's.", "work_of_separation_J_per_m2": "The energy to part the interface into two relaxed slabs, with the film still strained.", "shortest_distance_across_A": "The shortest distance between an atom of the substrate and one of the film.", "interface_dipole_eV": "How far joining raises the film's levels against the substrate's, from where a common vacuum level puts them."}, "search": ["the learned potential PET-MAD, with D3's dispersion, relaxed 32 placings, and has a work of separation of 0.25 J/m² for this one", "Ge₄As₂Te₇ ends, before relaxing and in one cell of its face, in Te, As at 1.5 Å", "ZrO₂ ends, before relaxing and in one cell of its face, in O, O at 0.5 Å, Zr at 1.1 Å, Zr at 1.4 Å (the cut goes through a plane of O₂, and leaves it partly filled, with O)"], "other_endings": [], "bonding": "shortest distance across 3.07 Å (O–Te, the film's atom first); contacts within 1.17 times their covalent radii and 0.7 Å of both atoms' shortest: Zr–Te 4.0 per nm² at 3.30–3.64 Å", "structure": {"cell_A": [[0.0, 7.175, 0.0], [-10.356, -3.587, 0.0], [0.0, 0.0, 56.0]], "symbols": "Te As Te Ge Te Ge Te Ge Te Ge Te As Te Te As Te Ge Te Ge Te Ge Te Ge Te As Te Te As Te Ge Te Ge Te Ge Te Ge Te As Te Te As Te Ge Te Ge Te Ge Te Ge Te As Te Te As Te Ge Te Ge Te Ge Te Ge Te As Te O O Zr Zr O O O O Zr Zr O O O O Zr Zr O O O O Zr Zr O O O O Zr Zr O O O O Zr Zr O O O O Zr Zr O O O O Zr Zr O O O O Zr Zr O O O O Zr Zr O O O O Zr Zr O O O O Zr Zr O O O O Zr Zr O O O O Zr Zr O O O O Zr Zr O O O O Zr Zr O O O O Zr Zr O O O O Zr Zr O O O O Zr Zr O O O O Zr Zr O O O O Zr Zr O O", "substrate_atoms": 65, "positions_from_the_learned_potential_A": [[-4.14, 0.0, 7.39], [-8.28, 2.39, 8.93], [-6.21, 1.2, 10.76], [-8.28, 0.0, 12.43], [-8.28, 2.39, 14.22], [-6.21, 1.2, 15.94], [-8.28, -0.0, 17.7], [-8.28, 2.39, 19.46], [-6.21, 1.2, 21.17], [-6.21, 3.59, 22.96], [-8.26, 2.37, 24.61], [-6.24, 1.32, 26.48], [-10.32, 3.57, 27.94], [-10.35, -3.59, 7.39], [-4.14, 2.39, 8.93], [-2.07, 1.2, 10.76], [-4.14, 0.0, 12.43], [-4.14, 2.39, 14.22], [-2.07, 1.2, 15.94], [-4.14, -0.0, 17.7], [-4.14, 2.39, 19.46], [-2.07, 1.2, 21.17], [-2.07, 3.59, 22.96], [-4.16, 2.36, 24.63], [-2.03, 1.27, 26.5], [-6.23, 3.58, 27.99], [-2.07, 3.59, 7.39], [-6.21, -1.2, 8.93], [-4.14, 4.78, 10.76], [-6.21, 3.59, 12.43], [-6.21, -1.2, 14.22], [-4.14, 4.78, 15.94], [-6.21, 3.59, 17.7], [-6.21, -1.2, 19.46], [-4.14, 4.78, 21.17], [-4.14, -0.0, 22.96], [-6.19, -1.22, 24.62], [-4.15, 4.89, 26.49], [-8.39, -0.01, 28.01], [-6.21, 3.59, 7.39], [-10.35, -1.2, 8.93], [-8.28, -2.39, 10.76], [-10.36, -3.59, 12.43], [-10.36, -1.2, 14.22], [-8.28, -2.39, 15.94], [0.0, 0.0, 17.7], [-10.36, -1.2, 19.46], [-8.28, -2.39, 21.17], [-8.28, -0.0, 22.96], [-0.0, 2.36, 24.61], [-8.34, -2.31, 26.48], [-2.01, 3.59, 28.02], [-8.28, 0.0, 7.39], [-2.07, 5.98, 8.93], [-10.35, 1.2, 10.76], [-2.07, 3.59, 12.43], [-2.07, 5.98, 14.22], [0.0, 4.78, 15.94], [-2.07, 3.59, 17.7], [-2.07, 5.98, 19.46], [-0.0, 4.78, 21.17], [-0.0, 7.17, 22.96], [-2.1, 5.97, 24.62], [-10.35, 1.22, 26.51], [-4.15, -0.01, 27.98], [-5.34, -0.02, 48.61], [-5.41, 3.4, 48.46], [-3.59, 3.49, 47.61], [-7.12, 3.52, 47.46], [-3.98, 5.24, 46.77], [-3.67, 1.79, 46.49], [-1.96, 3.61, 45.97], [-5.75, 3.4, 45.64], [-5.36, -1.8, 45.02], [-5.27, 1.66, 44.72], [-3.72, 4.68, 44.11], [-6.9, -2.0, 43.67], [-5.17, -0.21, 43.38], [-5.47, 2.82, 42.88], [-3.52, 3.47, 42.34], [-7.09, 3.62, 41.99], [-4.24, 5.17, 41.48], [-3.72, 1.88, 40.93], [-1.99, 3.68, 40.74], [-5.97, 3.37, 40.18], [-5.36, -1.77, 39.67], [-5.25, 1.67, 39.33], [-3.74, 4.62, 38.79], [-6.88, -1.99, 38.24], [-5.16, -0.2, 38.07], [-5.47, 2.82, 37.52], [-3.52, 3.47, 36.98], [-7.09, 3.62, 36.64], [-4.24, 5.17, 36.13], [-3.72, 1.87, 35.61], [-1.99, 3.66, 35.31], [-5.92, 3.39, 34.84], [-5.37, -1.8, 34.31], [-5.26, 1.7, 33.99], [-3.71, 4.75, 33.37], [-6.93, -1.91, 32.97], [-5.17, -0.14, 32.47], [-5.44, 3.07, 32.2], [-3.58, 3.45, 31.56], [-7.04, 3.61, 31.24], [-3.73, 5.18, 30.57], [-3.53, 1.79, 30.36], [-1.89, 3.56, 48.61], [-1.95, -0.18, 48.46], [-0.13, 7.08, 47.61], [-3.67, -0.07, 47.46], [-0.53, 1.65, 46.77], [-0.22, 5.38, 46.49], [-8.87, 3.61, 45.97], [-2.3, -0.19, 45.64], [-1.9, 1.78, 45.02], [-1.82, 5.25, 44.72], [-0.27, 1.1, 44.11], [-3.45, 1.59, 43.67], [-1.71, 3.38, 43.38], [-2.02, 6.41, 42.88], [-0.07, 7.06, 42.34], [-3.64, 0.03, 41.99], [-0.79, 1.58, 41.48], [-0.27, 5.47, 40.93], [-8.9, 3.68, 40.74], [-2.52, -0.22, 40.18], [-1.91, 1.82, 39.67], [-1.8, 5.26, 39.33], [-0.29, 1.03, 38.79], [-3.43, 1.59, 38.24], [-1.7, 3.39, 38.07], [-2.02, 6.41, 37.52], [-0.07, 7.06, 36.98], [-3.64, 0.03, 36.64], [-0.79, 1.58, 36.13], [-0.27, 5.46, 35.61], [-8.89, 3.66, 35.3], [-2.47, -0.19, 34.84], [-1.91, 1.79, 34.31], [-1.81, 5.28, 33.99], [-0.26, 1.15, 33.36], [-3.48, 1.67, 32.99], [-1.71, 3.44, 32.5], [-2.0, -0.52, 32.18], [-0.13, 7.03, 31.55], [-3.63, -0.03, 31.23], [-0.27, 1.61, 30.57], [-0.09, 5.35, 30.36], [-8.79, 3.56, 48.61], [-8.86, -0.18, 48.46], [-7.04, -0.09, 47.61], [-0.22, 3.52, 47.46], [-7.43, 1.65, 46.77], [-7.12, -1.8, 46.49], [-5.42, 0.02, 45.97], [-9.2, -0.19, 45.64], [-8.81, 1.78, 45.02], [-8.72, -1.93, 44.72], [-7.17, 1.1, 44.11], [-10.35, 1.59, 43.67], [-8.62, 3.38, 43.38], [-8.92, -0.76, 42.88], [-6.98, -0.12, 42.34], [-0.18, 3.62, 41.99], [-7.7, 1.58, 41.48], [-7.17, -1.7, 40.93], [-5.45, 0.09, 40.74], [-9.42, -0.22, 40.18], [-8.81, 1.82, 39.67], [-8.7, -1.91, 39.33], [-7.19, 1.03, 38.79], [-10.33, 1.59, 38.24], [-8.61, 3.39, 38.07], [-8.92, -0.76, 37.52], [-6.98, -0.12, 36.98], [-0.18, 3.62, 36.64], [-7.7, 1.58, 36.13], [-7.18, -1.71, 35.6], [-5.44, 0.07, 35.3], [-9.38, -0.2, 34.84], [-8.82, 1.79, 34.31], [-8.71, -1.9, 33.98], [-7.17, 1.16, 33.38], [-0.03, 5.27, 32.99], [-8.62, 3.45, 32.46], [-8.9, -0.51, 32.21], [-7.05, -0.09, 31.56], [-0.17, 3.56, 31.25], [-7.2, 1.65, 30.58], [-6.98, -1.74, 30.35]], "relaxed_positions_A": [[-4.14, 0.0, 7.39], [-8.28, 2.39, 8.93], [-6.21, 1.2, 10.76], [-8.28, 0.0, 12.43], [-8.28, 2.39, 14.22], [-6.21, 1.2, 15.94], [-8.28, 0.0, 17.7], [-8.28, 2.39, 19.46], [-6.21, 1.2, 21.17], [-6.21, 3.59, 22.96], [-8.27, 2.37, 24.63], [-6.22, 1.37, 26.47], [-10.32, 3.58, 27.97], [-10.35, -3.59, 7.39], [-4.14, 2.39, 8.93], [-2.07, 1.2, 10.76], [-4.14, 0.0, 12.43], [-4.14, 2.39, 14.22], [-2.07, 1.2, 15.94], [-4.14, 0.0, 17.7], [-4.14, 2.39, 19.46], [-2.07, 1.2, 21.17], [-2.07, 3.59, 22.96], [-4.16, 2.37, 24.66], [-2.02, 1.32, 26.53], [-6.2, 3.6, 28.0], [-2.07, 3.59, 7.39], [-6.21, -1.2, 8.93], [-4.14, 4.78, 10.76], [-6.21, 3.59, 12.43], [-6.21, -1.2, 14.22], [-4.14, 4.78, 15.94], [-6.21, 3.59, 17.7], [-6.21, -1.2, 19.46], [-4.14, 4.78, 21.17], [-4.14, 0.0, 22.96], [-6.19, -1.21, 24.64], [-4.16, 4.94, 26.48], [-8.39, -0.0, 28.04], [-6.21, 3.59, 7.39], [-10.35, -1.2, 8.93], [-8.28, -2.39, 10.76], [-10.36, -3.59, 12.43], [-10.36, -1.2, 14.22], [-8.28, -2.39, 15.94], [0.0, 0.0, 17.7], [-10.36, -1.2, 19.46], [-8.28, -2.39, 21.17], [-8.28, 0.0, 22.96], [-0.0, 2.36, 24.65], [-8.35, -2.27, 26.5], [-2.0, 3.6, 28.06], [-8.28, 0.0, 7.39], [-2.07, 5.98, 8.93], [-10.35, 1.2, 10.76], [-2.07, 3.59, 12.43], [-2.07, 5.98, 14.22], [0.0, 4.78, 15.94], [-2.07, 3.59, 17.7], [-2.07, 5.98, 19.46], [0.0, 4.78, 21.17], [0.0, 7.17, 22.96], [-2.1, 5.97, 24.62], [-10.35, 1.24, 26.55], [-4.16, 0.01, 28.0], [-5.33, -0.0, 48.67], [-5.4, 3.43, 48.52], [-3.58, 3.52, 47.67], [-7.11, 3.54, 47.52], [-3.97, 5.26, 46.83], [-3.66, 1.81, 46.55], [-1.96, 3.63, 46.02], [-5.74, 3.42, 45.7], [-5.35, -1.78, 45.08], [-5.26, 1.68, 44.78], [-3.71, 4.71, 44.16], [-6.89, -1.98, 43.72], [-5.16, -0.19, 43.44], [-5.46, 2.85, 42.94], [-3.52, 3.49, 42.39], [-7.08, 3.64, 42.05], [-4.24, 5.19, 41.54], [-3.71, 1.9, 40.99], [-1.99, 3.7, 40.8], [-5.96, 3.39, 40.24], [-5.36, -1.74, 39.73], [-5.24, 1.7, 39.39], [-3.73, 4.64, 38.85], [-6.87, -1.97, 38.3], [-5.15, -0.18, 38.13], [-5.46, 2.85, 37.58], [-3.52, 3.49, 37.04], [-7.08, 3.64, 36.7], [-4.24, 5.19, 36.19], [-3.72, 1.9, 35.68], [-1.98, 3.69, 35.38], [-5.92, 3.42, 34.9], [-5.37, -1.77, 34.35], [-5.27, 1.72, 34.05], [-3.72, 4.75, 33.44], [-6.93, -1.9, 33.05], [-5.18, -0.12, 32.52], [-5.45, 3.08, 32.26], [-3.58, 3.42, 31.6], [-7.04, 3.63, 31.29], [-3.75, 5.16, 30.64], [-3.53, 1.78, 30.44], [-1.88, 3.59, 48.67], [-1.95, -0.16, 48.52], [-0.13, 7.1, 47.67], [-3.66, -0.05, 47.52], [-0.52, 1.67, 46.83], [-0.21, 5.4, 46.55], [-8.86, 3.63, 46.02], [-2.29, -0.17, 45.7], [-1.9, 1.81, 45.08], [-1.81, 5.27, 44.78], [-0.26, 1.12, 44.16], [-3.44, 1.61, 43.72], [-1.71, 3.4, 43.44], [-2.01, 6.43, 42.94], [-0.06, 7.08, 42.39], [-3.63, 0.05, 42.05], [-0.78, 1.6, 41.54], [-0.26, 5.49, 40.99], [-8.89, 3.7, 40.8], [-2.51, -0.19, 40.24], [-1.9, 1.84, 39.73], [-1.79, 5.28, 39.39], [-0.28, 1.05, 38.85], [-3.42, 1.62, 38.3], [-1.7, 3.41, 38.13], [-2.01, 6.43, 37.58], [-0.06, 7.08, 37.04], [-3.63, 0.05, 36.7], [-0.78, 1.6, 36.19], [-0.27, 5.48, 35.68], [-8.88, 3.68, 35.37], [-2.47, -0.17, 34.9], [-1.91, 1.82, 34.35], [-1.82, 5.3, 34.04], [-0.27, 1.14, 33.44], [-3.49, 1.69, 33.07], [-1.71, 3.44, 32.56], [-2.01, -0.51, 32.24], [-0.13, 7.02, 31.6], [-3.63, -0.06, 31.26], [-0.28, 1.6, 30.64], [-0.11, 5.35, 30.44], [-8.78, 3.59, 48.67], [-8.85, -0.16, 48.52], [-7.03, -0.07, 47.67], [-0.21, 3.54, 47.52], [-7.42, 1.67, 46.83], [-7.11, -1.78, 46.55], [-5.41, 0.04, 46.02], [-9.19, -0.17, 45.7], [-8.8, 1.81, 45.08], [-8.72, -1.9, 44.78], [-7.17, 1.12, 44.16], [-10.34, 1.61, 43.72], [-8.61, 3.4, 43.44], [-8.91, -0.74, 42.94], [-6.97, -0.1, 42.39], [-0.18, 3.64, 42.05], [-7.69, 1.6, 41.54], [-7.16, -1.68, 40.99], [-5.44, 0.11, 40.8], [-9.41, -0.19, 40.24], [-8.81, 1.84, 39.73], [-8.69, -1.89, 39.39], [-7.18, 1.05, 38.85], [-10.33, 1.62, 38.3], [-8.6, 3.41, 38.13], [-8.91, -0.74, 37.58], [-6.97, -0.1, 37.04], [-0.18, 3.64, 36.7], [-7.69, 1.6, 36.19], [-7.17, -1.69, 35.67], [-5.43, 0.09, 35.37], [-9.38, -0.18, 34.9], [-8.82, 1.82, 34.36], [-8.72, -1.87, 34.03], [-7.17, 1.15, 33.45], [-0.04, 5.29, 33.07], [-8.62, 3.46, 32.53], [-8.91, -0.5, 32.27], [-7.05, -0.08, 31.6], [-0.17, 3.54, 31.28], [-7.23, 1.67, 30.65], [-6.98, -1.73, 30.43]], "largest_force_eV_per_A": 0.055}, "notes_on_the_results": {"warnings": ["Spin–orbit coupling may close or invert Ge₄As₂Te₇'s gap, so its edges may be out by a few tenths of an eV.", "ZrO₂'s bare levels, and so the dipole, are those of its partly filled plane, and may be far from a real surface's. So may the line-up, where the crystals hardly bond.", "Alone, the slab of ZrO₂ has rearranged, moving an atom of O by 1.4 Å. Its bare levels are that slab's, and the work is measured against it.", "The comparison with measurements had no search of the whole zone, and took every spin–orbit shift from r²SCAN, so it doesn't test how the edges of Ge₄As₂Te₇ are found here."]}, "run_times": ["structure search with the learned potential PET-MAD and D3 (191 atoms): 547 s on 16 vCPUs (AMD EPYC).", "r²SCAN+rVV10 potentials and edges of a bulk crystal in our DFT code, 2 runs (12 to 13 atoms): 8 s each on 16 vCPUs (AMD EPYC, Intel Xeon).", "HSE06 band edges of a bulk crystal in our DFT code, 2 runs (12 to 13 atoms): 8 to 43 s each on 16 vCPUs (AMD EPYC).", "r²SCAN+rVV10 relaxation of a slab in our DFT code, 3 runs (65 to 191 atoms): 58 to 1,993 s each on 16 vCPUs (AMD EPYC).", "r²SCAN+rVV10 single point of a slab in our DFT code, 3 runs (65 to 191 atoms): 44 to 422 s each on 16 vCPUs (AMD EPYC).", "HSE06 band edges of Ge₄As₂Te₇, at listed points and over the zone, in our DFT code (13 atoms): 103 s on 16 vCPUs (AMD EPYC).", "HSE06 band edges of Ge₄As₂Te₇ over the zone, without and with spin–orbit coupling, each started from r²SCAN, in our DFT code (13 atoms): 436 s on 16 vCPUs (Intel Xeon).", "HSE06 band edges of ZrO₂, at listed points and over the zone, in our DFT code (12 atoms): 14 s on 16 vCPUs (AMD EPYC)."]}